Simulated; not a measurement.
{"formula": "Li2RaSe2", "space_group": "I4/mmm", "property": "orbital make-up of the electronic states", "method": {"name": "r²SCAN, with Löwdin's projections of the states", "program": "our DFT code", "known_error": "In our tests on 61 crystals, our DFT code and VASP agreed within 0.05 eV on a centre and 1 point on a share nine times in ten, but another choice of orbitals often changes a share by 10 to 60% of itself, and typically moves a centre by 0.1 eV, or by 0.3 for an early metal's d and 0.7 for a metal's p."}, "notes": ["Our DFT code projects the states on free atoms' orbitals, made orthogonal by Löwdin's method, and our own script averages over energy, so counts and shares are approximate.", "A shell's centre is the mean energy of the middle 80% of its filled states, over all its element's atoms, and its marks are the means around their 10% and 90% points. Its count includes its share of the bonds, so a formally empty shell has one too.", "Energies are from the valence-band top, and states are counted down to −17 eV. A shell may have gaps between its marks, so its centre is a mean and needn't be a level. Weight in a distant band can pull a mark far out, and the centre too.", "The shares of the highest filled and the lowest empty state are means over any states that are degenerate with them. Those within 0.3 eV can differ, since a flatter band nearby can outweigh that state.", "The rest of the states lies in shells that aren't named, such as most elements' outer s, or in no orbital, as between the atoms. Most metals' empty p shells aren't projected on, so their neighbours' counts and shares take in part of that weight.", "The empty d shell of Ra is projected on for the shares, and not for the counts.", "The d shell of Ra is wide enough to take in part of the neighbours' states, so its weight in the filled states can be too high.", "These states are calculated without spin–orbit coupling, which would split Se 4p.", "The remaining notes are on the crystal's structure and ground state.", "Nearly all the compounds of Ra from which the hull is built are copies of like elements' compounds, so a missing competing phase is likelier than usual.", "The gap in r²SCAN is typically 20 to 30% too narrow, by our tests."], "values": {"filled_shells": {"Se 4p": {"electrons_per_atom": 5.4, "centre_eV": -1.47, "lower_mark_eV": -2.5, "upper_mark_eV": -0.6}}, "shares_within_0.3_eV_of_the_valence_band_top_percent": {"Se 4p": 95, "Ra 6d": 3, "the rest": 2}, "shares_within_0.3_eV_of_the_conduction_band_bottom_percent": {"Ra 6d": 94, "Se 4p": 1, "the rest": 4}, "shares_of_the_highest_filled_state_percent": {"Se 4p": 98, "the rest": 2}, "shares_of_the_lowest_empty_state_percent": {"Ra 6d": 97, "the rest": 3}}, "structure": {"cell": {"a": 4.206, "c": 13.656}, "sites": [["Li", "4d", 0, 0.5, 0.25], ["Ra", "2a", 0, 0, 0], ["Se", "4e", 0, 0, 0.3594]], "relaxed_in": "r²SCAN", "starting_structure": "a guess, made by putting other elements into another crystal's structure, with its cell estimated from like compounds, by learned potentials and a fit to DFT's volumes"}, "ground_state": {"method": "r²SCAN", "program": "our DFT code", "energy_above_hull_meV_per_atom": 10, "magnetic_order": "none"}, "run_times": {"this_property": ["Our DFT code, r²SCAN single point with density of states, 2 runs (5 atoms, 6×6×6 k-mesh, 14×14×14 k-mesh for the density of states): 38 to 39 s each on 4 vCPUs (Intel Xeon).", "Of these, the runs added for the analysis of the shells (methods run: r²SCAN) used 2.5 vCPU-minutes.", "Of these, the runs added for the analysis of the band edges (methods run: r²SCAN) used 2.6 vCPU-minutes.", "A calculation may also rest on runs that weren't added for it."]}}